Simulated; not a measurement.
{"property": "binding of a point defect to a dislocation", "host": "Mo", "host_structure": "bcc", "dislocation": "1/2⟨111⟩ 71° mixed dislocation", "burgers_vector": "1/2⟨111⟩, 2.71 Å long", "line": "⟨111⟩", "glide_plane": "{110}", "defect": "interstitial H", "series": ["Interstitials at the 1/2⟨111⟩ 71° mixed dislocation in Mo, by defect", "Interstitial H at the dislocations of Mo, by dislocation", "Interstitial H at the 1/2⟨111⟩ 71° mixed dislocation in bcc elements, by host"], "definition": "The defect's energy in the perfect crystal less that at its best place found at the core, each over the same cell without it, so that a positive value means attraction. The defect is defined by the atoms added and removed, and may take any shape.", "cell": "A periodic cell of 609 atoms, 8.1 Å long along the line, has two straight dislocations of opposite sign. Each lies 22 Å from the nearest other, and the cell was strained to cancel its mean normal stresses across the line, which leaves shear stresses of up to 0.6 GPa. One dislocation takes the defect.", "method": "Plane-wave PAW DFT in our DFT code, at 0 K, with no vibrations or spin–orbit coupling. Every run has a cutoff of 330 eV (the middle of its fade, and below the program's default for many elements) and Gaussian smearing of 0.25 eV. PBEsol relaxed the structures, at its own lattice. The values in r²SCAN and RPBE are single points on those, scaled to each one's own volume. Each supercell's energy follows our DFT code's search for lower electronic states, magnetic ones included. The reference is a perfect supercell of 216 atoms with the same length along the line. Forces are under 0.02 eV/Å, with the atoms over 11 Å across the line from the defect held, on a 1×1×2 k-mesh that is shifted by a quarter step. Half-shifted meshes of 2×2×8 and 3×3×8 in the two cells, run from the same moments with no new search, change PBEsol's binding by -0.04 eV, which is added to each method's value. They also decide between places within 0.08 eV.", "search": "At the core the learned potential PET-MAD made 88 relaxations, from unlike hollows and other places and from random leaps. DFT relaxed 4 structures: the lowest of those. The perfect crystal was searched likewise, with 1 in DFT.", "known_errors": "This kind of calculation narrowly missed its check against measurements. r²SCAN gave 9 of 13 bindings within a factor of 1.5 (median error 18%), while H in Al, N in Fe, O in Ta and Ag in Al were 36 to 70% too weak. Differences between like cases had 13 of 16 signs right, but a median error of 53%, where 50% was allowed. That covers only the hosts Al, Fe, Ni, Cu, Ag, Ta and W. In a test with embedded-atom potentials, this cell bound a vacancy 9% more strongly in W and 9% more strongly in Fe than a cell over twice as wide. In 5 DFT repeats, a line at least half as long again changed the binding by 0.015 eV (3%) on average. In 11 random cases, a search twice as wide and from another seed changed none by over 0.03 eV (3%). On nine bindings in Al, Cu, Mo and W, eight of them in smaller cells, r²SCAN in VASP differed by 0.012 eV (2%) on average, and by at most 0.035 eV (9%). On 27 in Al, Nb and Ta it differed by 0.029 eV (4%) on average, and most for Fe, whose moments differed too: by 0.12 eV (14%) in Ta, and by 0.23 eV in Nb, where our DFT code found no binding. In 58 tests of r²SCAN, PBEsol and RPBE on small cells, these settings gave forces within 0.5% of those at 600 eV with the default cores.", "binding_energy_eV": {"PBEsol": 0.72, "r²SCAN": 0.71, "RPBE": 0.66}, "agreement": "All find attraction. They span 0.06 eV, or 9% of their mean size.", "by_place": {"about": "PBEsol's binding at each unlike place that it relaxed, on the relaxations' mesh, plus the finer meshes' change of the best place's binding. So the other rows can be 0.1 eV off.", "columns": ["x from the core's middle (Å)", "y", "the clean site's volume (% over the crystal's)", "nearest atoms", "binding (eV)"], "rows": [[-0.2, 2.1, 8.0, "4 Mo at 1.93–2.01 Å", 0.72], [-0.3, 1.2, 6.3, "5 Mo at 1.98–2.46 Å", 0.71], [0.1, 1.0, 7.0, "4 Mo at 1.98–2.02 Å", 0.65]]}, "structures_in_PBEsol": {"about": "Of the main states. Atoms are given in Å from the guest, with z along the line, and at the core y normal to {110}. The crystal's nearest neighbours are 2.71 Å apart. An interstitial's clean site is the six nearest atoms of the clean cell. A Löwdin charge depends on its basis, and suits only a comparison of the two places.", "clean_core": {"atoms_unlike_the_crystal's_by_common_neighbour_analysis_in_2.71_ang_of_line": {"other": 4}}, "at_the_core": {"ang_from_the_core's_middle": 2.1, "side": "away from the extra half-plane (stretched)", "clean_site's_Voronoi_volume_percent_over_the_crystal's": 8.0, "nearest_atoms": "4 Mo at 1.93–2.01 Å", "host_atoms_that_moved_over_0.3_bonds": 0, "Lowdin_charge_e": -0.15, "moment_added_to_the_cell_muB": 0.0, "atoms": ["H 0.00 0.00 0.00", "Mo -1.37 -0.24 1.34", "Mo 0.29 1.84 0.56", "Mo -1.35 -0.24 -1.44", "Mo 1.98 -0.24 -0.20", "Mo -0.88 -2.63 0.13", "Mo 0.30 1.85 -2.17", "Mo 1.42 -2.61 0.98", "Mo 1.90 -0.22 2.54", "Mo -2.51 1.96 -0.48", "Mo 1.42 -2.60 -1.74", "Mo 1.88 -0.21 -2.92", "Mo 0.28 1.83 3.26", "Mo -0.87 -2.62 -2.58", "Mo 3.07 1.97 -1.13", "Mo -2.50 1.96 2.23", "Mo -0.87 -2.62 2.84", "Mo 3.07 1.97 1.58"]}, "in_the_perfect_crystal": {"nearest_atoms": "4 Mo at 1.82–1.83 Å", "host_atoms_that_moved_over_0.3_bonds": 0, "Lowdin_charge_e": -0.13, "moment_added_to_the_cell_muB": 0.0, "atoms": ["H 0.00 0.00 0.00", "Mo -1.33 1.15 -0.47", "Mo 0.01 -1.16 1.41", "Mo 1.34 1.15 0.47", "Mo 0.01 -1.16 -1.41", "Mo -1.28 1.11 2.26", "Mo -2.56 -1.12 0.45", "Mo 1.29 1.11 -2.27", "Mo 2.58 -1.12 -0.45", "Mo 0.00 3.32 1.35", "Mo 1.29 1.10 3.16", "Mo -1.27 1.10 -3.17", "Mo -2.56 -1.11 -2.26", "Mo 0.01 3.32 -1.36", "Mo -1.27 -3.33 -0.45", "Mo 2.57 -1.11 2.26", "Mo 1.29 -3.33 0.45"]}}, "run_times": ["PBEsol relaxation of the host alone in the dipole's cell, with a search for lower electronic states, in our DFT code (609 atoms): 175 s on one H200.", "a search of a defect's sites and shapes, with the learned potential PET-MAD, 2 runs (216 to 609 atoms): 193 to 340 s each on 16 vCPUs (AMD EPYC).", "PBEsol relaxation of the defect in the dipole's cell, with a search for lower electronic states, in our DFT code, 2 runs (610 atoms): 157 to 169 s each on one H200.", "PBEsol relaxation of the defect in the dipole's cell, with a search for lower electronic states, in our DFT code, 2 runs (610 atoms): 171 to 186 s each on one H100.", "PBEsol single point of the host alone in the dipole's cell, on a finer mesh, in our DFT code (609 atoms): 94 s on one H100.", "PBEsol single point of the defect in the dipole's cell, on a finer mesh, in our DFT code, 2 runs (610 atoms): 99 to 101 s each on one H100.", "PBEsol single point of the defect in the dipole's cell, on a finer mesh, in our DFT code (610 atoms): 77 s on one H200.", "r²SCAN single point of the defect in the dipole's cell, with a search for lower electronic states, in our DFT code (610 atoms): 251 s on one H200.", "r²SCAN single point of the host alone in the dipole's cell, with a search for lower electronic states, in our DFT code (609 atoms): 256 s on one H100.", "RPBE single point of the defect in the dipole's cell, with a search for lower electronic states, in our DFT code (610 atoms): 140 s on one H200.", "RPBE single point of the host alone in the dipole's cell, with a search for lower electronic states, in our DFT code (609 atoms): 140 s on one H200.", "PBEsol relaxation of the host alone in the perfect supercell, with a search for lower electronic states, in our DFT code (216 atoms): 694 s on 16 vCPUs (AMD EPYC).", "PBEsol relaxation of the defect in the perfect supercell, with a search for lower electronic states, in our DFT code (217 atoms): 731 s on 16 vCPUs (AMD EPYC).", "PBEsol single point of the host alone in the perfect supercell, on a finer mesh, in our DFT code (216 atoms): 24 s on one H100.", "PBEsol single point of the defect in the perfect supercell, on a finer mesh, in our DFT code (217 atoms): 25 s on one H200.", "r²SCAN single point of the defect in the perfect supercell, with a search for lower electronic states, in our DFT code (217 atoms): 1,695 s on 16 vCPUs (AMD EPYC).", "r²SCAN single point of the host alone in the perfect supercell, with a search for lower electronic states, in our DFT code (216 atoms): 1,395 s on 16 vCPUs (AMD EPYC).", "RPBE single point of the defect in the perfect supercell, with a search for lower electronic states, in our DFT code (217 atoms): 718 s on 16 vCPUs (AMD EPYC).", "RPBE single point of the host alone in the perfect supercell, with a search for lower electronic states, in our DFT code (216 atoms): 748 s on 16 vCPUs (AMD EPYC)."]}